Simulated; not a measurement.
{"material": "Pnna GeAsSe(001) on P4₂/nmc HfO₂(001)", "family": "junctions of semiconductors and insulators", "design": {"substrate": "HfO2 P4_2/nmc", "film": "GeAsSe", "fit": 1}, "method": "One abrupt interface between two stoichiometric slabs in vacuum, at 0 K, with the film strained to the substrate. Indices are on the axes of each space group's standard setting. Each crystal was relaxed beforehand in r²SCAN+rVV10 in VASP. The learned potential PET-MAD ranked its faces and endings, and with D3 chose the arrangement, and but for magnetic metals and some other magnets set the film's thinning and inner displacements and each slab's far face, which DFT holds as they are. r²SCAN+rVV10 in our DFT code (PAW, 480 eV, dipole correction) relaxed up to 6 Å on each side of the interface, and the same atoms of each slab alone, for up to three pairs of endings. The values are those of the pair with the highest work of separation less the cost of its two cuts, which is the potential's less what the bare slabs gain in DFT. Band edges are those of the unstrained bulk crystals in HSE06, plus any spin–orbit shift from r²SCAN in VASP, lined up by the atoms' potentials in each slab's middle, and followed to the interface along any field there.", "check_against_measurements": {"summary": "The valence offsets were compared with published measurements on 103 pairs, whatever face was measured, and the conduction offsets on 40, many of them derived from measured gaps. They were 0.91 and 0.93 eV off (root mean square). Half of the valence offsets were within 0.38 eV, but 19 missed by over 1 eV, and the worst by 3.9 eV. Sorted afterwards, those with a face that is said to be made neutral by a partly filled plane, or with a warning of a field, did no better than predicting no change, and those with a gap of over 6 eV were about 1.2 eV off. The work and the dipole are unchecked. About a fifth of the library was added after this comparison: most of its magnets, ordered alloys and semimetals, every crystal of over 24 atoms, and those with Pr, Nd or a noble gas.", "properties": {"valence offset": {"bar": "missed, with a mean error in a change of 0.92 eV, against a bar of 0.35 and 1.76 for predicting no change", "least_change_taken_as_resolved": "0.95 eV"}, "conduction offset": {"bar": "missed, with a mean error in a change of 0.70 eV, against a bar of 0.35 and 1.42 for predicting no change", "least_change_taken_as_resolved": "0.95 eV"}}}, "warnings": ["Nothing tests how far the two crystals would react in time, or whether this interface could be grown. Other faces, endings or oxygen contents can give very different values."], "substrate": {"formula": "HfO2", "space_group": "P4_2/nmc", "lattice_lengths_A": [3.564, 3.564, 5.152], "face": "(001)", "cells_in_the_ending": 1, "outer_planes_before_relaxing": "O, Hf at 1.0 Å, O at 2.1 Å, O at 2.6 Å", "on_the_relaxed_bare_face": "each element's outermost atom lies at a depth of 0.0 Å for O and 0.9 Å for Hf", "hse06_gap_eV": 6.3, "r2scan_rvv10_gap_without_spin_orbit_coupling_eV": 5.16, "spin_orbit_coupling_included": true, "bare_ionisation_energy_eV": 9.08, "bare_electron_affinity_eV": 2.77}, "film": {"formula": "GeAsSe", "space_group": "Pnna", "lattice_lengths_A": [5.091, 10.189, 11.843], "face": "(001)", "cells_in_the_ending": 1, "outer_planes_before_relaxing": "As₂Se₂, Ge₃ at 1.6 Å, Ge at 1.8 Å", "on_the_relaxed_bare_face": "each element's outermost atom lies at a depth of 0.0 Å for Se, 0.3 Å for As and 1.5 Å for Ge", "note": "The lattice lengths are the unstrained crystal's, and the bare levels the strained film's.", "hse06_gap_eV": 2.28, "r2scan_rvv10_gap_without_spin_orbit_coupling_eV": 1.83, "spin_orbit_coupling_included": true, "bare_ionisation_energy_eV": 6.0, "bare_electron_affinity_eV": 3.73}, "fit": "1 cell of GeAsSe(001) on 4 of HfO₂(001), with [100] along [110], in 50.8 Å² and 132 atoms; the film is strained by −1.0% and −1.1% in the plane and +1.2% along its normal", "values": {"valence_offset_eV": 2.19, "conduction_offset_eV": -1.84, "work_of_separation_J_per_m2": 0.46, "shortest_distance_across_A": 3.04, "interface_dipole_eV": -0.89, "alignment": "straddling (type I), with the lower conduction edge in GeAsSe and the higher valence edge in GeAsSe"}, "standard_errors": {}, "definitions": {"valence_offset_eV": "The film's valence edge less the substrate's.", "conduction_offset_eV": "The film's conduction edge less the substrate's.", "work_of_separation_J_per_m2": "The energy to part the interface into two relaxed slabs, with the film still strained.", "shortest_distance_across_A": "The shortest distance between an atom of the substrate and one of the film.", "interface_dipole_eV": "How far joining raises the film's levels against the substrate's, from where a common vacuum level puts them."}, "search": ["the learned potential PET-MAD, with D3's dispersion, relaxed 32 placings, and has a work of separation of 0.45 J/m² for this one", "HfO₂ ends, before relaxing and in one cell of its face, in O, Hf at 1.0 Å, O at 2.1 Å, O at 2.6 Å", "GeAsSe ends, before relaxing and in one cell of its face, in As₂Se₂, Ge₃ at 1.6 Å, Ge at 1.8 Å"], "other_endings": [], "bonding": "shortest distance across 3.04 Å (Se–O, the film's atom first); contacts within 1.17 times their covalent radii and 0.7 Å of both atoms' shortest: Se–Hf 3.9 per nm² at 3.15–3.16 Å", "structure": {"cell_A": [[3.564, 3.564, 0.0], [-7.128, 7.128, 0.0], [0.0, 0.0, 56.0]], "symbols": "O Hf O O Hf O O Hf O O Hf O O Hf O O Hf O O Hf O O Hf O O Hf O O Hf O O Hf O O Hf O O Hf O O Hf O O Hf O O Hf O O Hf O O Hf O O Hf O O Hf O O Hf O O Hf O O Hf O O Hf O O Hf O O Hf O O Hf O O Hf O Se Se As As Ge Ge Ge Ge As As Se Se Se Se As As Ge Ge Ge Ge As As Se Se Se Se As As Ge Ge Ge Ge As As Se Se Se Se As As Ge Ge Ge Ge As As Se Se", "substrate_atoms": 84, "positions_from_the_learned_potential_A": [[-1.81, 3.57, 7.56], [-1.8, 5.35, 8.51], [-3.59, 5.36, 9.44], [-1.8, 3.57, 10.17], [-0.02, 7.13, 11.15], [-3.57, 5.35, 12.14], [-1.78, 3.56, 12.74], [-1.78, 5.35, 13.76], [-3.56, 5.35, 14.79], [-1.78, 3.56, 15.29], [-3.56, 3.56, 16.33], [-3.56, 5.35, 17.37], [-1.78, 3.56, 17.87], [-1.78, 5.35, 18.91], [-3.57, 5.38, 19.93], [-1.78, 3.6, 20.51], [0.0, 7.11, 21.51], [-3.63, 5.35, 22.48], [-1.75, 3.61, 23.2], [-1.73, 5.33, 24.19], [-3.54, 5.3, 25.08], [-1.81, 7.14, 7.56], [-1.8, 8.92, 8.51], [-3.59, 8.92, 9.44], [-1.8, 7.14, 10.17], [-3.59, 7.13, 11.15], [-3.57, 8.91, 12.14], [-1.78, 7.13, 12.74], [-5.35, 5.35, 13.76], [-3.56, 8.91, 14.79], [-1.78, 7.13, 15.29], [-3.56, 7.13, 16.33], [-3.56, 8.91, 17.37], [-1.78, 7.13, 17.87], [-5.35, 5.35, 18.91], [-3.56, 8.92, 19.93], [-1.77, 7.13, 20.51], [-3.56, 7.13, 21.51], [-3.39, 8.91, 22.49], [-1.73, 7.06, 23.2], [-5.3, 5.34, 24.07], [-3.46, 8.86, 25.12], [-5.37, 7.14, 7.56], [1.76, 1.79, 8.51], [-0.02, 1.79, 9.44], [-5.37, 7.14, 10.17], [3.54, 3.56, 11.15], [-0.0, 1.78, 12.14], [-5.34, 7.13, 12.74], [1.78, 1.78, 13.76], [0.0, 1.78, 14.79], [-5.35, 7.13, 15.29], [0.0, 0.0, 16.33], [0.0, 1.78, 17.37], [-5.35, 7.13, 17.87], [1.78, 1.78, 18.91], [-0.01, 1.8, 19.93], [-5.35, 7.16, 20.53], [-3.57, 10.67, 21.51], [-0.13, 1.76, 22.48], [-5.3, 7.2, 23.25], [-5.29, 8.9, 24.3], [0.0, 1.81, 25.11], [1.76, 3.57, 7.56], [1.76, 5.35, 8.51], [-0.02, 5.36, 9.44], [1.76, 3.57, 10.17], [-0.02, 3.56, 11.15], [-0.0, 5.35, 12.14], [1.78, 3.56, 12.74], [1.78, 5.35, 13.76], [-0.0, 5.35, 14.79], [1.78, 3.56, 15.29], [0.0, 3.56, 16.33], [-0.0, 5.35, 17.37], [1.78, 3.56, 17.87], [1.78, 5.35, 18.91], [0.01, 5.37, 19.93], [1.78, 3.55, 20.53], [-0.01, 3.54, 21.51], [0.13, 5.33, 22.49], [1.82, 3.46, 23.25], [-1.73, 1.76, 24.08], [0.07, 5.37, 25.09], [-3.57, 8.44, 48.44], [0.06, 2.23, 48.44], [0.02, 5.9, 48.17], [-3.53, 4.79, 48.17], [-5.32, 8.9, 46.94], [-1.6, 1.95, 46.75], [-1.92, 8.74, 46.75], [-1.75, 5.34, 46.55], [2.36, 3.56, 45.33], [-5.87, 7.12, 45.33], [-2.24, 7.09, 45.06], [-1.27, 3.59, 45.07], [0.49, 5.38, 42.4], [-4.0, 5.29, 42.4], [-4.08, 8.9, 42.19], [0.57, 1.79, 42.18], [-3.53, 3.56, 40.88], [-3.69, 6.96, 40.75], [0.18, 3.72, 40.73], [-7.1, 7.12, 40.58], [-1.76, 6.58, 39.28], [-1.74, 4.1, 39.28], [1.85, 4.01, 39.07], [-5.35, 6.68, 39.07], [-3.57, 8.46, 36.4], [0.07, 2.23, 36.4], [0.04, 5.89, 36.19], [-3.54, 4.8, 36.19], [-5.31, 8.9, 34.89], [-1.6, 1.93, 34.74], [-1.9, 8.75, 34.73], [-1.75, 5.34, 34.59], [2.36, 3.57, 33.29], [-5.86, 7.12, 33.28], [-2.22, 7.08, 33.07], [-1.29, 3.6, 33.07], [0.51, 5.38, 30.38], [-3.98, 5.31, 30.38], [-4.06, 8.91, 30.19], [0.58, 1.78, 30.2], [-3.52, 3.56, 28.87], [-3.65, 7.0, 28.74], [0.18, 3.69, 28.74], [-7.08, 7.12, 28.6], [-1.73, 6.58, 27.29], [-1.73, 4.1, 27.29], [1.86, 4.01, 27.11], [-5.33, 6.67, 27.11]], "relaxed_positions_A": [[-1.81, 3.57, 7.56], [-1.8, 5.35, 8.51], [-3.59, 5.36, 9.44], [-1.8, 3.57, 10.17], [-0.02, 7.13, 11.15], [-3.57, 5.35, 12.14], [-1.78, 3.56, 12.74], [-1.78, 5.35, 13.76], [-3.56, 5.35, 14.79], [-1.78, 3.56, 15.29], [-3.56, 3.56, 16.33], [-3.56, 5.35, 17.37], [-1.78, 3.56, 17.87], [-1.78, 5.35, 18.91], [-3.56, 5.35, 19.92], [-1.78, 3.55, 20.51], [0.0, 7.12, 21.51], [-3.39, 5.34, 22.46], [-1.74, 3.47, 23.2], [-1.74, 5.34, 24.04], [-3.48, 5.29, 25.07], [-1.81, 7.14, 7.56], [-1.8, 8.92, 8.51], [-3.59, 8.92, 9.44], [-1.8, 7.14, 10.17], [-3.59, 7.13, 11.15], [-3.57, 8.91, 12.14], [-1.78, 7.13, 12.74], [-5.35, 5.35, 13.76], [-3.56, 8.91, 14.79], [-1.78, 7.13, 15.29], [-3.56, 7.13, 16.33], [-3.56, 8.91, 17.37], [-1.78, 7.13, 17.87], [-5.35, 5.35, 18.91], [-3.57, 8.91, 19.92], [-1.78, 7.15, 20.51], [-3.56, 7.13, 21.51], [-3.67, 8.9, 22.48], [-1.74, 7.21, 23.2], [-5.32, 5.33, 24.26], [-3.56, 8.85, 25.1], [-5.37, 7.14, 7.56], [1.76, 1.79, 8.51], [-0.02, 1.79, 9.44], [-5.37, 7.14, 10.17], [3.54, 3.56, 11.15], [-0.0, 1.78, 12.14], [-5.34, 7.13, 12.74], [1.78, 1.78, 13.76], [0.0, 1.78, 14.79], [-5.35, 7.13, 15.29], [0.0, 0.0, 16.33], [0.0, 1.78, 17.37], [-5.35, 7.13, 17.87], [1.78, 1.78, 18.91], [0.0, 1.79, 19.92], [-5.35, 7.11, 20.52], [-3.56, 10.69, 21.53], [0.18, 1.78, 22.48], [-5.32, 7.04, 23.25], [-5.3, 8.91, 24.1], [0.08, 1.84, 25.1], [1.76, 3.57, 7.56], [1.76, 5.35, 8.51], [-0.02, 5.36, 9.44], [1.76, 3.57, 10.17], [-0.02, 3.56, 11.15], [-0.0, 5.35, 12.14], [1.78, 3.56, 12.74], [1.78, 5.35, 13.76], [0.0, 5.35, 14.79], [1.78, 3.56, 15.29], [0.0, 3.56, 16.33], [0.0, 5.35, 17.37], [1.78, 3.56, 17.87], [1.78, 5.35, 18.91], [0.0, 5.35, 19.92], [1.79, 3.58, 20.52], [-0.0, 3.55, 21.51], [-0.11, 5.34, 22.46], [1.84, 3.64, 23.25], [-1.73, 1.79, 24.27], [-0.0, 5.39, 25.07], [-3.56, 8.44, 48.44], [0.07, 2.23, 48.44], [0.03, 5.89, 48.18], [-3.52, 4.79, 48.17], [-5.31, 8.9, 46.94], [-1.58, 1.94, 46.76], [-1.91, 8.74, 46.76], [-1.74, 5.34, 46.56], [2.37, 3.56, 45.34], [-5.86, 7.12, 45.34], [-2.23, 7.09, 45.07], [-1.26, 3.59, 45.07], [0.5, 5.38, 42.4], [-3.99, 5.29, 42.41], [-4.07, 8.9, 42.19], [0.58, 1.78, 42.19], [-3.52, 3.56, 40.89], [-3.68, 6.96, 40.75], [0.19, 3.72, 40.74], [-7.09, 7.12, 40.58], [-1.75, 6.58, 39.29], [-1.73, 4.1, 39.28], [1.86, 4.01, 39.07], [-5.34, 6.68, 39.07], [-3.56, 8.46, 36.41], [0.08, 2.23, 36.41], [0.05, 5.89, 36.19], [-3.53, 4.8, 36.19], [-5.3, 8.9, 34.89], [-1.59, 1.93, 34.74], [-1.89, 8.75, 34.74], [-1.74, 5.34, 34.59], [2.37, 3.57, 33.29], [-5.85, 7.12, 33.28], [-2.21, 7.08, 33.08], [-1.28, 3.6, 33.08], [0.5, 5.37, 30.41], [-3.99, 5.31, 30.41], [-4.07, 8.91, 30.19], [0.58, 1.77, 30.19], [-3.53, 3.56, 28.9], [-3.64, 6.98, 28.75], [0.15, 3.7, 28.75], [-7.09, 7.12, 28.59], [-1.73, 6.58, 27.3], [-1.76, 4.1, 27.29], [1.83, 4.01, 27.12], [-5.32, 6.67, 27.12]], "largest_force_eV_per_A": 0.07}, "run_times": ["structure search with the learned potential PET-MAD and D3 (132 atoms): 262 s on 16 vCPUs (Intel Xeon).", "r²SCAN+rVV10 potentials and edges of a bulk crystal in our DFT code, 2 runs (6 to 24 atoms): 4 to 32 s each on 16 vCPUs (AMD EPYC, Intel Xeon).", "HSE06 band edges of a bulk crystal in our DFT code (6 atoms): 7 s on 16 vCPUs (AMD EPYC).", "HSE06 band edges of a bulk crystal in our DFT code (24 atoms): 33 s on 60 vCPUs (Intel Xeon).", "r²SCAN+rVV10 relaxation of a slab in our DFT code, 3 runs (48 to 132 atoms): 59 to 339 s each on 16 vCPUs (AMD EPYC).", "r²SCAN+rVV10 single point of a slab in our DFT code, 3 runs (48 to 132 atoms): 32 to 172 s each on 16 vCPUs (AMD EPYC, Intel Xeon)."]}